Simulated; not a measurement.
{"formula": "Rb5LaO4", "space_group": "Pmmn", "property": "Bader charges", "method": {"name": "r²SCAN+rVV10, with Bader's analysis of the density", "program": "our DFT code", "known_error": "In our tests on over 100 crystals, our DFT code's and VASP's mean charges of an element differed by 0.01 e in the median, and by about 0.3 e at most, in perchlorates, where our DFT code's match a calculation with all the electrons."}, "notes": ["A Bader charge is not an oxidation state: in a salt it's usually smaller, and in an alloy it also counts how the atoms share the space.", "Our own script averages the atoms' charges, and gives any maximum of the density on a bond between two like atoms of a non-metal or metalloid to those atoms.", "The remaining notes are on the crystal's structure and ground state.", "The gap in r²SCAN+rVV10 is typically 20 to 30% too narrow, by our tests."], "caution": "The crystal's structure or ground state is in some doubt; see the notes after the results.", "values": {"mean_charges_e": {"Rb": 0.79, "La": 1.89, "O": -1.46}, "mean_basin_volumes_Å3": {"Rb": 28.0, "La": 24.4, "O": 21.7}}, "structure": {"origin_choice": 2, "cell": {"a": 8.673, "b": 9.064, "c": 6.566}, "sites": [["Rb", "2a", 0.25, 0.25, 0.1794], ["Rb", "8g", 0.0127, 0.5603, 0.2578], ["La", "2b", 0.25, 0.75, 0.784], ["O", "4e", 0.25, 0.5352, 0.9721], ["O", "4f", 0.5256, 0.25, 0.398]], "relaxed_in": "r²SCAN+rVV10", "starting_structure": "a guess, made by putting other elements into another crystal's structure, and relaxing or resizing it with learned potentials"}, "ground_state": {"method": "r²SCAN+rVV10", "program": "our DFT code", "energy_above_hull_meV_per_atom": 28, "magnetic_order": "none"}, "notes_on_the_results": {"notes": ["The basins leave out 3% of the cell, where the density is under 0.001 electrons per bohr³.", "The remaining notes are on the crystal's structure and ground state.", "Learned potentials relaxed some other structures of this formula and put them higher, and DFT didn't calculate them, so one may still be lower."]}, "run_times": {"this_property": ["Our DFT code, r²SCAN+rVV10 single point with Bader charges (20 atoms, 72 k-points): 14 s on 16 vCPUs (Intel Xeon)."]}}